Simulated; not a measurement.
{"series": "Diffusion of Os along grain boundaries of Ru (hcp)", "what_changes": "the boundary", "about": "These values are gathered from the members' own records, and the series may have further members that aren't given here. A pair of members is compared in the methods that have both. The methods disagree on it if two put it in opposite orders, each by more than any stated margin, and it's otherwise too close to tell if one is within that margin. Signs are counted likewise. A percentage is null where the mean size is within the margin. Agreement between methods doesn't show that they're right.", "quantities": [{"quantity": "activation energy in the easiest direction, in eV", "methods_and_checks": ["r²SCAN forms and saddles in the DFT code, from a learned potential's search, with the other methods as single points on those structures, scaled to their own lattices. They're at 0 K, with one defect in a small periodic cell. Each activation energy counts from the lowest state in its own cell, so a boundary that binds the mover can have a higher one than the crystal and still carry more. H, B, C, N and O were made to travel only as interstitials. This sort missed its lab check, of activation energies in metals. Differences between guests in one metal were off by 0.41 eV, or 148% of their measured size. Differences between metals' self-diffusion were off by 0.50 eV, or 54% of their measured size. Most guests' measurements are of the triple product, which includes segregation, and were compared with the route's top over the guest in the perfect crystal. The median of three of our higher-energy boundaries stood for a polycrystal. Each was taken in its easiest direction, though a real polycrystal needs the harder ones too."], "members": [{"member": "(10-11)[1-210] symmetric tilt boundary", "r²SCAN": 3.89, "PBEsol": 4.12, "RPBE": 3.62}, {"member": "Σ7 (21-30)[0001] symmetric tilt boundary", "r²SCAN": 2.35, "PBEsol": 2.56, "RPBE": 2.19}], "agreement": {"margin": 0.05, "all methods": {"on_each_member's_sign": {"agree": 2, "disagree": 0}, "on_each_pair's_order": {"agree": 1, "disagree": 0}}, "PBEsol against r²SCAN": {"on_each_member's_sign": {"agree": 2, "disagree": 0}, "on_each_pair's_order": {"agree": 1, "disagree": 0}, "mean_difference": 0.22, "mean_absolute_difference_as_percent_of_the_mean_size": 7.1, "mean_absolute_difference_in_changes_between_members_as_percent_of_their_mean_size": 1.3}, "RPBE against r²SCAN": {"on_each_member's_sign": {"agree": 2, "disagree": 0}, "on_each_pair's_order": {"agree": 1, "disagree": 0}, "mean_difference": -0.215, "mean_absolute_difference_as_percent_of_the_mean_size": 6.9, "mean_absolute_difference_in_changes_between_members_as_percent_of_their_mean_size": 7.1}}}, {"quantity": "segregation energy of the lowest state, in eV (negative where it's bound)", "methods_and_checks": ["r²SCAN forms and saddles in the DFT code, from a learned potential's search, with the other methods as single points on those structures, scaled to their own lattices. They're at 0 K, with one defect in a small periodic cell. Each activation energy counts from the lowest state in its own cell, so a boundary that binds the mover can have a higher one than the crystal and still carry more. H, B, C, N and O were made to travel only as interstitials. This sort missed its lab check, of activation energies in metals. Differences between guests in one metal were off by 0.41 eV, or 148% of their measured size. Differences between metals' self-diffusion were off by 0.50 eV, or 54% of their measured size. Most guests' measurements are of the triple product, which includes segregation, and were compared with the route's top over the guest in the perfect crystal. The median of three of our higher-energy boundaries stood for a polycrystal. Each was taken in its easiest direction, though a real polycrystal needs the harder ones too."], "members": [{"member": "(10-11)[1-210] symmetric tilt boundary", "r²SCAN": -0.01, "PBEsol": -0.01, "RPBE": -0.01}, {"member": "Σ7 (21-30)[0001] symmetric tilt boundary", "r²SCAN": -0.02, "PBEsol": -0.04, "RPBE": -0.01}], "agreement": {"margin": 0.05, "all methods": {"on_each_member's_sign": {"agree": 0, "disagree": 0, "too_close_to_tell": 2}, "on_each_pair's_order": {"agree": 0, "disagree": 0, "too_close_to_tell": 1}}, "PBEsol against r²SCAN": {"on_each_member's_sign": {"agree": 0, "disagree": 0, "too_close_to_tell": 2}, "on_each_pair's_order": {"agree": 0, "disagree": 0, "too_close_to_tell": 1}, "mean_difference": -0.01, "mean_absolute_difference_as_percent_of_the_mean_size": null, "mean_absolute_difference_in_changes_between_members_as_percent_of_their_mean_size": null}, "RPBE against r²SCAN": {"on_each_member's_sign": {"agree": 0, "disagree": 0, "too_close_to_tell": 2}, "on_each_pair's_order": {"agree": 0, "disagree": 0, "too_close_to_tell": 1}, "mean_difference": 0.005, "mean_absolute_difference_as_percent_of_the_mean_size": null, "mean_absolute_difference_in_changes_between_members_as_percent_of_their_mean_size": null}}}, {"quantity": "activation energy in the easiest direction less the perfect crystal's, in eV", "methods_and_checks": ["r²SCAN forms and saddles in the DFT code, from a learned potential's search, with the other methods as single points on those structures, scaled to their own lattices. They're at 0 K, with one defect in a small periodic cell. Each activation energy counts from the lowest state in its own cell, so a boundary that binds the mover can have a higher one than the crystal and still carry more. H, B, C, N and O were made to travel only as interstitials. This sort missed its lab check, of activation energies in metals. Differences between guests in one metal were off by 0.41 eV, or 148% of their measured size. Differences between metals' self-diffusion were off by 0.50 eV, or 54% of their measured size. Most guests' measurements are of the triple product, which includes segregation, and were compared with the route's top over the guest in the perfect crystal. The median of three of our higher-energy boundaries stood for a polycrystal. Each was taken in its easiest direction, though a real polycrystal needs the harder ones too."], "members": [{"member": "(10-11)[1-210] symmetric tilt boundary", "r²SCAN": -1.72, "PBEsol": -1.77, "RPBE": -1.6}, {"member": "Σ7 (21-30)[0001] symmetric tilt boundary", "r²SCAN": -3.26, "PBEsol": -3.33, "RPBE": -3.04}], "agreement": {"margin": 0.05, "all methods": {"on_each_member's_sign": {"agree": 2, "disagree": 0}, "on_each_pair's_order": {"agree": 1, "disagree": 0}}, "PBEsol against r²SCAN": {"on_each_member's_sign": {"agree": 2, "disagree": 0}, "on_each_pair's_order": {"agree": 1, "disagree": 0}, "mean_difference": -0.06, "mean_absolute_difference_as_percent_of_the_mean_size": 2.4, "mean_absolute_difference_in_changes_between_members_as_percent_of_their_mean_size": 1.3}, "RPBE against r²SCAN": {"on_each_member's_sign": {"agree": 2, "disagree": 0}, "on_each_pair's_order": {"agree": 1, "disagree": 0}, "mean_difference": 0.17, "mean_absolute_difference_as_percent_of_the_mean_size": 6.8, "mean_absolute_difference_in_changes_between_members_as_percent_of_their_mean_size": 6.5}}}, {"quantity": "activation energy of that mover's dilute flux in the easiest direction less the perfect crystal's, in eV (with the segregation energy counted)", "methods_and_checks": ["r²SCAN forms and saddles in the DFT code, from a learned potential's search, with the other methods as single points on those structures, scaled to their own lattices. They're at 0 K, with one defect in a small periodic cell. Each activation energy counts from the lowest state in its own cell, so a boundary that binds the mover can have a higher one than the crystal and still carry more. H, B, C, N and O were made to travel only as interstitials. This sort missed its lab check, of activation energies in metals. Differences between guests in one metal were off by 0.41 eV, or 148% of their measured size. Differences between metals' self-diffusion were off by 0.50 eV, or 54% of their measured size. Most guests' measurements are of the triple product, which includes segregation, and were compared with the route's top over the guest in the perfect crystal. The median of three of our higher-energy boundaries stood for a polycrystal. Each was taken in its easiest direction, though a real polycrystal needs the harder ones too."], "members": [{"member": "(10-11)[1-210] symmetric tilt boundary", "r²SCAN": -1.73, "PBEsol": -1.78, "RPBE": -1.61}, {"member": "Σ7 (21-30)[0001] symmetric tilt boundary", "r²SCAN": -3.28, "PBEsol": -3.37, "RPBE": -3.05}], "agreement": {"margin": 0.05, "all methods": {"on_each_member's_sign": {"agree": 2, "disagree": 0}, "on_each_pair's_order": {"agree": 1, "disagree": 0}}, "PBEsol against r²SCAN": {"on_each_member's_sign": {"agree": 2, "disagree": 0}, "on_each_pair's_order": {"agree": 1, "disagree": 0}, "mean_difference": -0.07, "mean_absolute_difference_as_percent_of_the_mean_size": 2.8, "mean_absolute_difference_in_changes_between_members_as_percent_of_their_mean_size": 2.6}, "RPBE against r²SCAN": {"on_each_member's_sign": {"agree": 2, "disagree": 0}, "on_each_pair's_order": {"agree": 1, "disagree": 0}, "mean_difference": 0.175, "mean_absolute_difference_as_percent_of_the_mean_size": 7.0, "mean_absolute_difference_in_changes_between_members_as_percent_of_their_mean_size": 7.1}}}]}